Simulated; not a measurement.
{"property": "nucleation of a metal on a surface: a small cluster, flat against heaped", "metal": "Ir", "atoms": 3, "substrate": "TiN(111), with a full layer of O in the places of the next N, and H on one O in three", "series": ["Ir clusters on TiN(111), with a full layer of O in the places of the next N, and H on one O in three, by the number of atoms", "Clusters of 3 atoms on TiN(111), with a full layer of O in the places of the next N, and H on one O in three, by the metal", "Clusters of 3 Ir atoms, by the substrate"], "slab": "The slab was cut from the bulk crystal, with 7 atomic layers, of which 4 are Ti. The lowest 3 are held at the bulk's places. A held layer of O covers its back. Its cell has 112 atoms. The full, ordered layer is an idealised ending.", "method": "Plane-wave PAW DFT, with a dipole correction, a 3×3 k-mesh and 0.15 eV of Gaussian smearing, from which the energies are extrapolated to none. r²SCAN+rVV10 (cutoff 570 eV) chose the structures. RPBE (510 eV) and PBEsol (510 eV) relaxed those again wherever they give a value, with no wider search. All are on r²SCAN+rVV10's lattice. In the DFT code each final energy had a search for lower electronic states with collinear spins, which doesn't try every magnetic order. There is no spin–orbit, zero-point or thermal term, and no vibrations were calculated. The free atom is in each method's lowest state, which needn't be the real atom's.", "search": "The learned potentials PET-MAD-S v1.6.0 and PET-OMat-S v1.0.0 (with D3) and a third one relaxed 370 random, grown and altered starts, and any that split or came within 4.3 Å of its periodic image was dropped. r²SCAN+rVV10 at 450 eV on a 2×2 k-mesh shifted off Γ began to relax 20 of their low structures, and went on with 10, of which 6 had the full settings. A potential also chose some of the relaxations' steps, but every structure here ends on DFT's own forces (at most 0.06 eV/Å, or 0.08 in the other relaxed methods).", "definitions": "A cluster is heaped if an atom sits on top of others, or stands over 1.2 Å above one and clearly further from the slab, so an upright one counts. Any other is called flat, and can be tilted, puckered or even three-dimensional. Either may be a saddle. One under which a bond of the slab has parted counts apart, as reacted. Reactions, alloying and defects weren't searched for. But for their difference, the energies are of the lower of flat and heaped, and a positive binding is a gain.", "known_errors": "This method missed our own marks against measurements. In r²SCAN+rVV10, dimers' binding on metals had a median error of 47% (0.09 eV; always guessing the measured median gives 34%), too strong in 6 of 14, with the right sign in 10 of 11 changes over 0.1 eV. Lone atoms' binding, nearly all on metals, had a median error of 26% (0.53 eV; always guessing the measured median gives 15%), too strong in 21 of 26, with the right sign in 48 of 62 changes over 0.1 eV. Whether the flat cluster of six is the lower gave the observed wetting in 50 of 59 pairs, and wrongly said 'wets' in 9 and 'does not wet' in 0, while guessing that metals alone are wetted gets 50. No nitride, silica or passivated face was among these. A search of twice the effort from another seed, on 25 random pairs of this sort, ended over 0.1 eV lower for 8 of 129 structures and as much higher for 1 (by at most 1.2 eV, or 11% of that one's binding against free atoms). It found 6 forms that the first hadn't, and missed 3. With a denser mesh (and a metal one layer thicker) or a wider sheet, the binding per atom of 12 clusters of four against free atoms moved by at most 0.09 eV (2%). Heaped less flat moved by at most 0.11 eV (10% of its mean size), but for one case whose new search missed the lowest heap, by 2.0 eV.", "doubts": ["Some of these results are doubtful; see the notes after them."], "energies_eV": {"heaped less flat, for the whole cluster (positive if flat is lower)": {"r²SCAN+rVV10": -0.89, "RPBE": -0.92, "PBEsol": -0.31}, "binding per atom, against lone adatoms": {"r²SCAN+rVV10": 2.38, "RPBE": 2.37}, "binding of the last atom, against a lone adatom": {"r²SCAN+rVV10": 3.83}, "energy per atom over the bulk metal": {"r²SCAN+rVV10": 3.82, "RPBE": 3.4, "PBEsol": 4.06}, "binding per atom, against free atoms": {"r²SCAN+rVV10": 3.75, "RPBE": 3.13, "PBEsol": 4.31}}, "agreement_on_the_sign": {"heaped less flat, for the whole cluster (positive if flat is lower)": "all 3 methods agree", "binding per atom, against lone adatoms": "all 2 methods agree"}, "reacted_over_the_lowest_intact_in_r²SCAN+rVV10_eV": -2.5, "structures_in_r²SCAN+rVV10": {"surface_cell_ang": [[10.35, 0.0], [-5.17, 8.96]], "flat": {"shape": "a line", "raised_atoms": 0, "distances_between_neighbours_ang": [2.25, 2.25], "each_atom's_nearest_in_the_slab_ang": ["O 2.01", "O 2.03", "O 2.01"], "heights_over_the_clean_slab's_highest_atom_but_H_ang": [1.93, 1.84, 1.92], "largest_move_of_a_slab_atom_but_H_ang": 0.11, "bader_charge_e": 0.35, "atoms'_Hirshfeld_moments_muB": [0.7, 0.4, 0.5], "moment_of_the_cell_muB": 1.7, "work_function_eV": 4.86, "binding_within_the_cluster_lifted_off_and_frozen_eV": 7.64, "binding_of_that_frozen_cluster_to_the_slab_eV": 2.73, "distance_to_its_periodic_image_ang": 6.0, "atoms_from_its_middle_ang": ["Ir 2.19 0.19 0.03", "Ir 0.00 -0.33 -0.05", "Ir -2.20 0.13 0.02"], "nearest_slab_atoms_ang": ["O 2.62 0.59 -1.89", "O -2.60 0.60 -1.89", "O 0.01 -0.94 -1.99", "H 0.01 1.90 -0.97", "H -2.53 -2.09 -0.96", "H 2.51 -2.12 -0.95", "O 0.00 2.12 -1.93", "O -2.59 -2.39 -1.90", "O 2.58 -2.38 -1.90", "Ti 0.90 0.56 -3.08", "Ti -1.71 -0.86 -3.08"]}, "heaped": {"shape": "planar", "raised_atoms": 1, "distances_between_neighbours_ang": [2.35, 2.35, 2.49], "each_atom's_nearest_in_the_slab_ang": ["H 3.82", "O 2.04", "O 2.04"], "heights_over_the_clean_slab's_highest_atom_but_H_ang": [3.95, 1.96, 1.96], "largest_move_of_a_slab_atom_but_H_ang": 0.07, "bader_charge_e": 0.16, "atoms'_Hirshfeld_moments_muB": [1.7, 1.7, 1.7], "moment_of_the_cell_muB": 5.2, "work_function_eV": 4.48, "binding_within_the_cluster_lifted_off_and_frozen_eV": 7.94, "binding_of_that_frozen_cluster_to_the_slab_eV": 3.32, "distance_to_its_periodic_image_ang": 8.3, "atoms_from_its_middle_ang": ["Ir 0.00 -0.01 1.33", "Ir -1.08 -0.62 -0.66", "Ir 1.08 0.63 -0.66"], "nearest_slab_atoms_ang": ["O -1.33 -0.78 -2.68", "O 1.34 0.77 -2.68", "H 1.19 -2.06 -1.67", "H -1.20 2.08 -1.66", "H 3.85 2.23 -1.65", "H -3.86 -2.22 -1.65"]}, "reacted": {"shape": "a line", "distances_between_neighbours_ang": [2.23, 2.27], "each_atom's_nearest_in_the_slab_ang": ["H 1.59, O 2.10", "H 1.56, O 2.36", "H 1.59, O 2.08"], "heights_over_the_clean_slab's_highest_atom_but_H_ang": [1.67, 2.13, 1.94], "slab_bonds_parted": {"H–O": 3}, "largest_move_of_a_slab_atom_but_H_ang": 0.28, "bader_charge_e": 0.81, "atoms'_Hirshfeld_moments_muB": [-0.1, 0.1, 0.4], "moment_of_the_cell_muB": 0.4, "work_function_eV": 5.55, "distance_to_its_periodic_image_ang": 6.0, "atoms_from_its_middle_ang": ["Ir -2.20 -0.28 -0.25", "Ir 0.02 -0.11 0.22", "Ir 2.19 0.38 0.03"], "nearest_slab_atoms_ang": ["H -0.14 0.36 1.70", "H 2.50 0.27 1.58", "H -2.21 -1.39 0.88", "O 2.55 0.70 -1.99", "O -2.71 0.78 -1.99", "O 0.05 -0.81 -2.04", "Ti -1.78 -0.81 -2.79", "O -2.70 -2.37 -2.07", "O -0.05 2.21 -2.09"]}}, "lone_adatom": {"binding_against_the_free_atom_eV": {"r²SCAN+rVV10": 1.37, "RPBE": 0.76}, "in_r²SCAN+rVV10": {"each_atom's_nearest_in_the_slab_ang": ["O 1.93"], "heights_over_the_clean_slab's_highest_atom_but_H_ang": [1.84], "largest_move_of_a_slab_atom_but_H_ang": 0.06, "bader_charge_e": -0.02, "atoms'_Hirshfeld_moments_muB": [1.1], "moment_of_the_cell_muB": 1.1, "work_function_eV": 4.24}}, "free_atom's_unpaired_electrons": {"r²SCAN+rVV10": 3.0, "RPBE": 3.0, "PBEsol": 3.0}, "bulk_metal_cohesive_energy_eV": {"r²SCAN+rVV10": 7.58, "RPBE": 6.53, "PBEsol": 8.38}, "clean_slab_in_r²SCAN+rVV10": {"work_function_eV": 3.55}, "other_runs": "Those of the lone adatom, the clean slab and the other references are in this pair's record of two atoms, and each smaller cluster's in its own.", "notes_on_the_results": {"doubts": ["With 1, 2 and 3 Ir a reacted structure lies lower in r²SCAN+rVV10, so the intact ones that the energies use are only metastable."]}, "run_times": ["relaxations with a learned potential, and not DFT, 4 runs (115 atoms): 1 to 13 s each on one shared H100.", "search for a cluster's structures on the learned potential PET-MAD-S v1.6.0 (115 atoms): 1,239 s on 8 vCPUs (AMD EPYC).", "search for a cluster's structures on the learned potential PET-OMat-S v1.0.0 (115 atoms): 824 s on 8 vCPUs (AMD EPYC).", "r²SCAN+rVV10 points of a first look at a cluster, in the DFT code, 10 runs (115 atoms): 178 to 1,171 s each on 16 vCPUs (AMD EPYC, AMD EPYC 9755, Intel Xeon, Intel Xeon Platinum 8488C).", "r²SCAN+rVV10 points of a first look at a cluster (first steps chosen on PET-OMat-S v1.0.0, corrected to them), in the DFT code, 6 runs (115 atoms): 195 to 933 s each on 16 vCPUs (AMD EPYC, AMD EPYC 9755, Intel Xeon).", "r²SCAN+rVV10 points of a first look at a cluster (first steps chosen on PET-MAD-S v1.6.0, corrected to them), in the DFT code, 4 runs (115 atoms): 128 to 539 s each on 16 vCPUs (AMD EPYC, AMD EPYC 9755, Intel Xeon).", "r²SCAN+rVV10 points that relax a cluster (first steps chosen on PET-OMat-S v1.0.0, corrected to them), in the DFT code (115 atoms): 592 s on 16 vCPUs (Intel Xeon).", "r²SCAN+rVV10 points that relax a cluster (first steps chosen on PET-MAD-S v1.6.0, corrected to them), in the DFT code, 3 runs (115 atoms): 198 to 283 s each on 16 vCPUs (AMD EPYC 9755, Intel Xeon, Intel Xeon 6975P-C).", "r²SCAN+rVV10 points that relax a cluster, with the search for lower states, in the DFT code, 4 runs (115 atoms): 1,885 to 5,348 s each on 32 vCPUs (AMD EPYC 9755, Intel Xeon).", "r²SCAN+rVV10 points that relax a cluster, with the search for lower states (first steps chosen on PET-MAD-S v1.6.0, corrected to them), in the DFT code, 2 runs (115 atoms): 1,435 to 1,465 s each on 32 vCPUs (AMD EPYC 9755).", "RPBE points that relax a cluster, with the search for lower states, in the DFT code, 2 runs (115 atoms): 424 to 755 s each on 32 vCPUs (AMD EPYC, AMD EPYC 9755).", "PBEsol points that relax a cluster, with the search for lower states, in the DFT code, 2 runs (115 atoms): 720 to 1,122 s each on 32 vCPUs (AMD EPYC 9755).", "r²SCAN+rVV10 single points of a cluster lifted off its slab, with the search for lower states, in the DFT code, 2 runs (3 atoms): 313 to 690 s each on 8 vCPUs (AMD EPYC 9755, Intel Xeon)."]}